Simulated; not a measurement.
{"formula": "InAt", "space_group": "Cmcm", "property": "band gap", "method": {"name": "HSE06, without phonons or spin–orbit coupling, but for the values that name the coupling", "program": "dft", "known_error": "We have no test against measurement on compounds of Po or At, and in our tests on 56 of Tl, Pb or Bi, HSE06 without spin–orbit coupling missed the measured gap by 0.5 eV on average, and was usually too wide."}, "notes": ["HSE06's band edges were sought on its k-mesh, at points where the ground state's bands lie at or near their edges, and where its own levels pointed to a narrower gap. So a place that symmetry doesn't fix is usually taken from those bands, and is only rough.", "The change that spin–orbit coupling makes to the gap is from HSE06 made self-consistent with it.", "In our tests on 16 gaps under 4 eV, HSE06 with the coupling was 0.2 eV narrower than measured on average, and it can be 1 eV narrower in an ionic crystal.", "Coordinates of k are in the reciprocal axes of the conventional cell.", "The remaining notes are on the crystal's structure and ground state.", "Nearly all the compounds of At from which the hull is built are copies of like elements' compounds, so a missing competing phase is likelier than usual.", "Spin–orbit coupling, left out unless a result names it, is strong in At. In our r²SCAN tests it raised four astatides' formation energies by 0.2 eV per At atom, lowered KAtF₄'s by as much, and narrowed the astatides' gaps by up to 0.9 eV.", "The ground state's two gaps alone don't show whether spin–orbit coupling has inverted the bands."], "caution": "Some of these results are doubtful; see the notes after them.", "structure": {"cell": {"a": 4.922, "b": 12.858, "c": 4.781}, "sites": [["In", "4c", 0, 0.097, 0.25], ["At", "4c", 0, 0.3539, 0.25]], "relaxed_in": "r²SCAN+rVV10", "starting_structure": "a guess, made by putting other elements into another crystal's structure, with its cell estimated from like compounds, by learned potentials and a fit to DFT's volumes"}, "values": {"band_gap_eV": 1.01, "gap_type": "indirect", "valence_top_at": "near k = (0.41, 1, 0)", "conduction_bottom_at": "near k = (0, 1, 0.32)", "least_direct_gap_eV": 1.09, "least_direct_gap_at": "near k = (0, 1, 0.32)", "band_gap_with_spin_orbit_eV": 0.67, "gap_type_with_spin_orbit": "indirect, but nearly direct", "least_direct_gap_with_spin_orbit_eV": 0.68}, "ground_state": {"method": "r²SCAN+rVV10", "program": "dft", "energy_above_hull_meV_per_atom": 0, "band_gap_eV": 0.87, "band_gap_with_spin_orbit_eV": 0.57, "magnetic_order": "none"}, "notes_on_the_results": {"notes": ["In so narrow a gap the coupling may have inverted the bands, which this calculation doesn't check."]}, "run_times": {"this_property": ["HSE06 single point with band energies, 2 runs (4 atoms): 22 s (100 k-points, bands at 6 k-points) and 43 s (162 k-points, bands at 7 k-points) on 16 vCPUs (Intel Xeon).", "HSE06+SOC single point with band energies (4 atoms, 100 k-points, bands at 3 k-points): 5.0 min on 16 vCPUs (Intel Xeon).", "Together these used 97 vCPU-minutes."]}}